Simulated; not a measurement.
{"series": "The size of Fe on a site of Hf in crystals with a gap, at the charge 0", "what_changes": "the host", "about": "These values are gathered from the members' own records, and the series may have further members that aren't given here. A pair of members is compared in the methods that have both. The methods disagree on it if two put it in opposite orders, each by more than any stated margin, and it's otherwise too close to tell if one is within that margin. Signs are counted likewise. A percentage is null where the mean size is within the margin. Agreement between methods doesn't show that they're right.", "quantities": [{"quantity": "the relaxation volume, in Å³", "methods_and_checks": ["Plane-wave PAW DFT, from supercells' stresses, with each method on its own lattice. Against measurements, and as a share of their mean size, HSE06 missed the volumes of 12 dopants in Si, Ge, GaAs and diamond by 20% on average, the pressure shifts of 16 levels in Si, Ge, GaAs and InP by 19%, and the traceless dipoles of 6 defects in Si and diamond by 26%, with every clear sign right. Most of those levels' shifts are largely the band's own. No other host was checked, and so no oxide or nitride."], "members": [{"member": "monoclinic HfO2", "HSE06": -2.9, "DD-r²SCAN": -2.7, "r²SCAN": -2.9}, {"member": "zircon-type HfSiO4", "HSE06": -2.1, "DD-r²SCAN": -2.2, "r²SCAN": -2.7}], "agreement": {"margin": 0.7, "all methods": {"on_each_member's_sign": {"agree": 2, "disagree": 0}, "on_each_pair's_order": {"agree": 0, "disagree": 0, "too_close_to_tell": 1}}, "DD-r²SCAN against HSE06": {"on_each_member's_sign": {"agree": 2, "disagree": 0}, "on_each_pair's_order": {"agree": 0, "disagree": 0, "too_close_to_tell": 1}, "mean_difference": 0.05, "mean_absolute_difference_as_percent_of_the_mean_size": 6.0, "mean_absolute_difference_in_changes_between_members_as_percent_of_their_mean_size": 37.5}, "r²SCAN against HSE06": {"on_each_member's_sign": {"agree": 2, "disagree": 0}, "on_each_pair's_order": {"agree": 0, "disagree": 0, "too_close_to_tell": 1}, "mean_difference": -0.3, "mean_absolute_difference_as_percent_of_the_mean_size": 12.0, "mean_absolute_difference_in_changes_between_members_as_percent_of_their_mean_size": 75.0}}}]}